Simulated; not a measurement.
{"material": "Cmcm V₂B₃(111) on R-3m Bi₂Te₃(0001)", "family": "metals on semiconductors and insulators", "design": {"substrate": "Bi2Te3", "film": "V2B3", "fit": 1}, "method": "One abrupt interface between two stoichiometric slabs in vacuum, at 0 K, with the film strained to the substrate. Indices are on the axes of each space group's standard setting. Each crystal was relaxed beforehand in r²SCAN+rVV10 in VASP. The learned potential PET-MAD ranked its faces and endings, and with D3 chose the arrangement, and but for magnetic metals and some other magnets set the film's thinning and inner displacements and each slab's far face, which DFT holds as they are. r²SCAN+rVV10 in our DFT code (PAW, 480 eV, dipole correction) relaxed up to 6 Å on each side of the interface, and the same atoms of each slab alone, for up to three pairs of endings. The values are those of the pair with the highest work of separation less the cost of its two cuts, which is the potential's. Band edges are those of the unstrained bulk crystals in HSE06, plus any spin–orbit shift, lined up by the atoms' potentials in each slab's middle, and followed to the interface along any field there. The spin–orbit shifts of Bi₂Te₃ are HSE06's own, on that build. They're how far the whole zone's edges move, against the mean potential, when the coupling is turned on.", "check_against_measurements": {"summary": "The barriers were compared with published measurements on 249 pairs, whatever face was measured and with a pair's two barriers related by its measured gap, and were 0.45 eV off for electrons and 0.53 for holes (root mean square), with the largest misses on wide gaps. Their differences between two substrates under one metal beat predicting none, though for electrons only narrowly without the gaps of over 5 eV, but those between two metals on one substrate didn't: they were 0.44 eV off against 0.38, though 70% of those measured at 0.2 eV or more had the right sign. The works were compared with those of 62 pairs, mostly from liquid drops on ceramics or glass and then raised by 28% (the median by which the solid metals' calculated surface energies exceed their liquids' measured surface tensions), and were 0.76 J/m² too high on average, most of all on nitrides, SiC and diamond, and their differences were worse than predicting none (1.04 against 0.54 J/m²). The dipole is unchecked. Where two metals' barriers were calculated to differ by 0.65 eV or more, the measured difference was typically a third of that, so a ranking of metals is the calculation's, and may not hold in real contacts. The 25 electron barriers that were calculated at 0.6 eV or less, with 1.5 eV or more for holes, were 0.5 eV too low on average. About a fifth of the library was added after this comparison: most of its magnets, ordered alloys and semimetals, every crystal of over 24 atoms, and those with Pr, Nd or a noble gas. Eleven electron barriers with those metals, seven of them Cr's, were then 0.77 eV off, or 0.43 without Cr on BN, which was 2.2 eV too low. Three more were stopped unfinished.", "properties": {"electron barrier": {"bar": "missed, with an error in a change of substrate of 0.63 eV, against a bar of 0.40 and 1.31 for predicting no change", "least_change_taken_as_resolved": "0.65 eV"}, "hole barrier": {"bar": "missed, with an error in a change of substrate of 0.80 eV, against a bar of 0.40 and 1.71 for predicting no change", "least_change_taken_as_resolved": "0.8 eV"}}, "failed": {"a barrier's change between two metals on one substrate": "an error of 0.44 eV, against a bar of 0.40 and 0.38 for predicting no change", "work of separation": "an error in a change of 1.04 J/m², against a bar of 0.45 and 0.54 for predicting no change"}}, "known_limit": "Against measurements of liquid metals on crystals with a gap, this method's works of separation did worse than predicting no change. They are those of ideal, clean faces, and can be many times the measured ones, above all on diamond, SiC and nitrides. Our DFT code often warns that a k-mesh, which is shifted off Γ, lacks the crystal's symmetry. For 107 bulk crystals with that warning, the HSE06 gaps were within 0.1 eV of VASP's. Its effect on the slabs is untested.", "warnings": ["Nothing tests how far the two crystals would react in time, or whether this interface could be grown. Other faces, endings or oxygen contents can give very different values."], "caution": "Some of these results are doubtful; see the notes after them.", "substrate": {"formula": "Bi2Te3", "space_group": "R-3m", "lattice_lengths_A": [4.393, 4.393, 31.582], "face": "(0001)", "cells_in_the_ending": 1, "outer_planes_before_relaxing": "Te, Bi at 1.7 Å", "on_the_relaxed_bare_face": "each element's outermost atom lies at a depth of 0.0 Å for Te and 1.7 Å for Bi", "hse06_gap_eV": 0.08, "r2scan_rvv10_gap_without_spin_orbit_coupling_eV": 0.72, "spin_orbit_coupling_included": true, "bare_ionisation_energy_eV": 5.29, "bare_electron_affinity_eV": 5.21}, "film": {"formula": "V2B3", "space_group": "Cmcm", "lattice_lengths_A": [3.02, 18.328, 2.968], "face": "(111)", "cells_in_the_ending": 1, "outer_planes_before_relaxing": "V₂B, B at 0.3 Å, VB₂ at 0.8 Å, VB₂ at 1.6 Å", "on_the_relaxed_bare_face": "each element's outermost atom lies at a depth of 0.0 Å for B and 0.1 Å for V", "note": "The lattice lengths are the unstrained crystal's, and the bare levels the strained film's.", "bare_work_function_eV": 4.87}, "fit": "2 cells of V₂B₃(111) on 5 of Bi₂Te₃(0001), with [10-1] along [1-210], in 83.6 Å² and 175 atoms; the film is strained by +3.8% and +3.1% in the plane and −0.9% along its normal", "values": {"electron_barrier_eV": null, "hole_barrier_eV": null, "work_of_separation_J_per_m2": 0.78, "shortest_distance_across_A": 2.28, "interface_dipole_eV": null}, "standard_errors": {"work_of_separation_J_per_m2": 0.01, "electron_barrier_eV": null, "hole_barrier_eV": null, "interface_dipole_eV": null}, "definitions": {"electron_barrier_eV": "The substrate's conduction edge less the Fermi level.", "hole_barrier_eV": "The Fermi level less the substrate's valence edge.", "work_of_separation_J_per_m2": "The energy to part the interface into two relaxed slabs, with the film still strained.", "shortest_distance_across_A": "The shortest distance between an atom of the substrate and one of the film.", "interface_dipole_eV": "How far joining raises the film's levels against the substrate's, from where a common vacuum level puts them.", "standard_errors": "Rough allowances for tied endings, a field in a slab, charge in r²SCAN's bands or a semimetal's gap on the k-mesh. They aren't statistical, and leave out the method's own error."}, "search": ["the learned potential PET-MAD, with D3's dispersion, relaxed 48 placings of 3 pairs of endings, and has a work of separation of 0.99 J/m² for this one", "Bi₂Te₃ ends, before relaxing and in one cell of its face, in Te, Bi at 1.7 Å", "V₂B₃ ends, before relaxing and in one cell of its face, in V₂B, B at 0.3 Å, VB₂ at 0.8 Å, VB₂ at 1.6 Å"], "other_endings": null, "bonding": "shortest distance across 2.28 Å (B–Te, the film's atom first); contacts within 1.17 times their covalent radii and 0.7 Å of both atoms' shortest: B–Te 3.6 per nm² at 2.28–2.51 Å, V–Te 8.4 per nm² at 2.73–2.96 Å", "structure": {"cell_A": [[4.393, 0.0, 0.0], [-2.197, 19.023, 0.0], [0.0, 0.0, 53.76]], "symbols": "Te Bi Te Bi Te Te Bi Te Bi Te Te Bi Te Bi Te Te Bi Te Bi Te Te Bi Te Bi Te Te Bi Te Bi Te Te Bi Te Bi Te Te Bi Te Bi Te Te Bi Te Bi Te Te Bi Te Bi Te Te Bi Te Bi Te Te Bi Te Bi Te Te Bi Te Bi Te Te Bi Te Bi Te Te Bi Te Bi Te B V B B V B B V V B B V B B V B B V V B B V B B V B B V V B B V B B V B B V V B B V B B V B B V V B B V B B V B B V V B B V B B V B B V V B B V B B V B B V V B B V B B V B B V V B B V B B V B B V V B", "substrate_atoms": 75, "positions_from_the_learned_potential_A": [[0.01, 0.0, 6.64], [2.2, 1.27, 8.35], [0.0, 2.54, 10.41], [0.0, 0.0, 12.45], [2.2, 1.27, 14.17], [0.0, 2.54, 17.18], [2.2, 3.8, 18.9], [2.2, 1.27, 20.94], [0.0, 2.54, 22.98], [2.2, 3.8, 24.7], [2.2, 1.27, 27.71], [-0.0, 2.54, 29.43], [0.1, 0.04, 31.46], [2.29, 1.3, 33.5], [0.17, 2.37, 35.37], [2.2, 3.81, 6.64], [0.01, 5.08, 8.35], [2.2, 6.34, 10.41], [2.2, 3.8, 12.45], [-0.0, 5.07, 14.17], [2.2, 6.34, 17.18], [-0.0, 7.61, 18.9], [-0.0, 5.07, 20.94], [2.2, 6.34, 22.98], [-0.0, 7.61, 24.7], [0.0, 5.07, 27.71], [2.2, 6.34, 29.43], [2.29, 3.82, 31.62], [0.21, 4.97, 33.59], [2.56, 6.45, 35.43], [0.01, 7.61, 6.64], [2.2, 8.88, 8.35], [0.0, 10.15, 10.41], [0.0, 7.61, 12.45], [2.2, 8.88, 14.17], [0.0, 10.15, 17.18], [2.2, 11.41, 18.9], [2.2, 8.88, 20.94], [0.0, 10.15, 22.98], [2.2, 11.41, 24.7], [2.2, 8.88, 27.71], [-0.0, 10.15, 29.43], [-0.12, 7.6, 31.64], [2.01, 9.03, 33.49], [-0.3, 10.27, 35.45], [2.2, 11.42, 6.64], [0.01, 12.69, 8.35], [2.2, 13.95, 10.41], [2.2, 11.41, 12.45], [-0.0, 12.68, 14.17], [2.2, 13.95, 17.18], [-0.0, 15.22, 18.9], [0.0, 12.68, 20.94], [2.2, 13.95, 22.98], [-0.0, 15.22, 24.7], [0.0, 12.68, 27.71], [2.2, 13.95, 29.43], [2.14, 11.41, 31.52], [-0.22, 12.85, 33.61], [2.01, 14.21, 35.34], [0.01, 15.22, 6.64], [2.2, 16.49, 8.35], [0.0, 17.76, 10.41], [0.0, 15.22, 12.45], [2.2, 16.49, 14.17], [0.0, 17.75, 17.18], [2.2, 19.02, 18.9], [2.2, 16.49, 20.94], [0.0, 17.75, 22.98], [2.2, 19.02, 24.7], [2.2, 16.49, 27.71], [-0.0, 17.75, 29.43], [-0.01, 15.17, 31.48], [2.04, 16.45, 33.32], [-0.15, 17.71, 35.25], [2.69, 14.0, 47.12], [0.39, 14.8, 46.91], [-1.7, 15.65, 46.93], [2.7, 1.71, 46.39], [0.42, 2.65, 46.23], [1.54, 12.92, 46.44], [1.56, 16.59, 45.99], [-0.64, 17.2, 45.74], [1.55, 18.98, 45.56], [1.56, 0.63, 45.66], [0.52, 13.72, 45.08], [2.7, 14.59, 44.94], [0.52, 15.49, 44.9], [0.52, 1.43, 44.38], [2.72, 2.33, 44.23], [-0.58, 12.71, 44.15], [-0.57, 16.31, 43.77], [1.64, 17.01, 43.71], [-0.56, 18.69, 43.54], [3.83, 0.37, 43.45], [2.75, 13.47, 43.01], [0.57, 14.34, 42.91], [-1.64, 15.24, 42.82], [2.78, 1.18, 42.29], [0.58, 2.07, 42.19], [1.68, 12.46, 42.09], [1.68, 16.06, 41.69], [-0.5, 16.76, 41.62], [1.7, 18.43, 41.45], [1.69, 0.11, 41.38], [0.62, 13.21, 40.93], [-1.58, 14.09, 40.84], [0.63, 14.97, 40.74], [0.62, 0.93, 40.21], [2.82, 1.8, 40.14], [0.62, 2.69, 39.99], [-0.46, 15.78, 39.62], [1.75, 16.52, 39.55], [-0.45, 18.16, 39.39], [1.74, 18.89, 39.27], [2.88, 12.95, 38.72], [0.7, 13.85, 38.81], [-1.51, 14.71, 38.58], [2.87, 0.72, 38.02], [0.69, 1.53, 38.09], [2.81, 2.43, 37.99], [1.81, 15.61, 37.53], [-0.37, 16.27, 37.55], [1.8, 17.89, 37.35], [-0.46, 18.64, 37.32], [3.79, 4.49, 47.12], [1.49, 5.29, 46.91], [-0.61, 6.14, 46.93], [1.6, 11.22, 46.39], [-0.68, 12.16, 46.23], [2.63, 3.41, 46.44], [2.66, 7.07, 45.99], [0.46, 7.68, 45.74], [2.64, 9.47, 45.56], [0.46, 10.14, 45.66], [1.62, 4.2, 45.08], [3.8, 5.07, 44.94], [1.62, 5.98, 44.9], [-0.58, 10.94, 44.38], [1.62, 11.84, 44.23], [0.52, 3.19, 44.15], [0.53, 6.8, 43.77], [2.74, 7.5, 43.71], [0.54, 9.18, 43.54], [2.74, 9.88, 43.45], [3.85, 3.96, 43.01], [1.67, 4.83, 42.91], [-0.54, 5.72, 42.82], [1.68, 10.69, 42.29], [-0.52, 11.58, 42.19], [2.78, 2.95, 42.09], [2.78, 6.55, 41.7], [0.59, 7.24, 41.62], [2.8, 8.92, 41.45], [0.6, 9.62, 41.38], [1.71, 3.7, 40.93], [-0.49, 4.58, 40.84], [1.72, 5.47, 40.74], [-0.47, 10.45, 40.22], [1.73, 11.32, 40.14], [-0.47, 12.21, 39.99], [0.63, 6.28, 39.61], [2.85, 7.02, 39.55], [0.65, 8.66, 39.38], [2.84, 9.39, 39.29], [3.96, 3.44, 38.75], [1.79, 4.32, 38.82], [-0.4, 5.19, 38.56], [1.79, 10.22, 38.04], [-0.39, 11.02, 38.13], [1.74, 11.93, 37.97], [2.86, 6.07, 37.63], [0.7, 6.81, 37.51], [2.92, 8.44, 37.34], [0.76, 9.03, 37.25]], "relaxed_positions_A": [[0.01, 0.0, 6.64], [2.2, 1.27, 8.35], [0.0, 2.54, 10.41], [0.0, 0.0, 12.45], [2.2, 1.27, 14.17], [0.0, 2.54, 17.18], [2.2, 3.8, 18.9], [2.2, 1.27, 20.94], [0.0, 2.54, 22.98], [2.2, 3.8, 24.7], [2.2, 1.27, 27.71], [0.0, 2.54, 29.43], [0.08, 0.03, 31.5], [2.25, 1.37, 33.54], [0.14, 2.46, 35.39], [2.2, 3.81, 6.64], [0.01, 5.08, 8.35], [2.2, 6.34, 10.41], [2.2, 3.8, 12.45], [0.0, 5.07, 14.17], [2.2, 6.34, 17.18], [0.0, 7.61, 18.9], [0.0, 5.07, 20.94], [2.2, 6.34, 22.98], [0.0, 7.61, 24.7], [0.0, 5.07, 27.71], [2.2, 6.34, 29.43], [2.19, 3.82, 31.53], [0.22, 5.03, 33.57], [2.51, 6.47, 35.44], [0.01, 7.61, 6.64], [2.2, 8.88, 8.35], [0.0, 10.15, 10.41], [0.0, 7.61, 12.45], [2.2, 8.88, 14.17], [0.0, 10.15, 17.18], [2.2, 11.41, 18.9], [2.2, 8.88, 20.94], [0.0, 10.15, 22.98], [2.2, 11.41, 24.7], [2.2, 8.88, 27.71], [0.0, 10.15, 29.43], [-0.12, 7.59, 31.65], [2.01, 9.03, 33.5], [-0.25, 10.29, 35.38], [2.2, 11.42, 6.64], [0.01, 12.69, 8.35], [2.2, 13.95, 10.41], [2.2, 11.41, 12.45], [0.0, 12.68, 14.17], [2.2, 13.95, 17.18], [0.0, 15.22, 18.9], [0.0, 12.68, 20.94], [2.2, 13.95, 22.98], [0.0, 15.22, 24.7], [0.0, 12.68, 27.71], [2.2, 13.95, 29.43], [2.14, 11.44, 31.47], [-0.31, 12.86, 33.58], [1.92, 14.1, 35.4], [0.01, 15.22, 6.64], [2.2, 16.49, 8.35], [0.0, 17.76, 10.41], [0.0, 15.22, 12.45], [2.2, 16.49, 14.17], [0.0, 17.75, 17.18], [2.2, 19.02, 18.9], [2.2, 16.49, 20.94], [0.0, 17.75, 22.98], [2.2, 19.02, 24.7], [2.2, 16.49, 27.71], [0.0, 17.75, 29.43], [0.08, 15.2, 31.37], [2.07, 16.32, 33.37], [-0.03, 17.7, 35.23], [2.69, 14.0, 47.15], [0.39, 14.8, 46.94], [-1.7, 15.65, 46.96], [2.7, 1.71, 46.43], [0.42, 2.65, 46.27], [1.54, 12.92, 46.48], [1.56, 16.58, 46.02], [-0.64, 17.2, 45.77], [1.55, 18.98, 45.6], [1.56, 0.63, 45.7], [0.52, 13.71, 45.12], [2.7, 14.58, 44.97], [0.53, 15.49, 44.93], [0.52, 1.43, 44.42], [2.72, 2.33, 44.27], [-0.57, 12.7, 44.19], [-0.57, 16.31, 43.8], [1.64, 17.01, 43.74], [-0.55, 18.69, 43.57], [3.84, 0.36, 43.48], [2.75, 13.47, 43.04], [0.57, 14.34, 42.94], [-1.64, 15.24, 42.85], [2.78, 1.18, 42.32], [0.58, 2.07, 42.22], [1.68, 12.46, 42.12], [1.68, 16.06, 41.72], [-0.5, 16.75, 41.64], [1.7, 18.43, 41.49], [1.68, 0.11, 41.42], [0.62, 13.21, 40.94], [-1.58, 14.09, 40.85], [0.62, 14.97, 40.77], [0.61, 0.93, 40.25], [2.82, 1.79, 40.17], [0.61, 2.69, 40.02], [-0.48, 15.79, 39.64], [1.74, 16.53, 39.57], [-0.46, 18.17, 39.43], [1.71, 18.9, 39.32], [2.88, 12.96, 38.73], [0.7, 13.86, 38.81], [-1.51, 14.71, 38.58], [2.85, 0.71, 38.04], [0.65, 1.52, 38.12], [2.8, 2.42, 38.02], [1.76, 15.62, 37.56], [-0.4, 16.29, 37.54], [1.77, 17.88, 37.39], [-0.51, 18.64, 37.35], [3.79, 4.49, 47.15], [1.49, 5.29, 46.94], [-0.6, 6.14, 46.96], [1.6, 11.22, 46.43], [-0.68, 12.16, 46.27], [2.64, 3.41, 46.48], [2.66, 7.07, 46.02], [0.46, 7.68, 45.77], [2.64, 9.47, 45.6], [0.46, 10.14, 45.7], [1.62, 4.2, 45.12], [3.8, 5.07, 44.97], [1.62, 5.97, 44.93], [-0.58, 10.94, 44.42], [1.62, 11.84, 44.27], [0.52, 3.19, 44.19], [0.53, 6.79, 43.8], [2.74, 7.5, 43.74], [0.54, 9.18, 43.57], [2.74, 9.88, 43.48], [3.85, 3.96, 43.04], [1.67, 4.83, 42.94], [-0.54, 5.72, 42.85], [1.68, 10.69, 42.32], [-0.52, 11.58, 42.22], [2.78, 2.95, 42.12], [2.78, 6.55, 41.73], [0.6, 7.24, 41.65], [2.8, 8.92, 41.49], [0.59, 9.62, 41.41], [1.71, 3.7, 40.95], [-0.48, 4.58, 40.86], [1.72, 5.46, 40.77], [-0.47, 10.44, 40.25], [1.73, 11.31, 40.17], [-0.48, 12.21, 40.0], [0.63, 6.27, 39.64], [2.86, 7.01, 39.59], [0.64, 8.65, 39.42], [2.84, 9.37, 39.32], [3.96, 3.44, 38.76], [1.8, 4.33, 38.84], [-0.39, 5.19, 38.58], [1.79, 10.2, 38.04], [-0.41, 10.99, 38.14], [1.74, 11.92, 38.01], [2.87, 6.09, 37.67], [0.71, 6.82, 37.55], [2.92, 8.44, 37.35], [0.74, 9.01, 37.31]], "largest_force_eV_per_A": 0.047}, "notes_on_the_results": {"warnings": ["Spin–orbit coupling may close or invert Bi₂Te₃'s gap, so its edges may be out by a few tenths of an eV.", "The Fermi level has reached r²SCAN's own conduction band, whose carriers hold it back, so the barriers are less sure. The edges are read just behind the relaxed atoms.", "The comparison with measurements had no search of the whole zone, and took every spin–orbit shift from r²SCAN, so it doesn't test how the edges of Bi₂Te₃ are found here.", "Another pair of endings ties with the first, in this ranking or in the potential's alone, so its values could have come first."], "why_null": "Values of electron_barrier_eV, hole_barrier_eV, interface_dipole_eV and other_endings that aren't known to be sound are left out."}, "run_times": ["structure search with the learned potential PET-MAD and D3 (175 atoms): 389 s on 16 vCPUs (AMD EPYC).", "r²SCAN+rVV10 potentials and edges of a bulk crystal in our DFT code (5 atoms): 7 s on 16 vCPUs (AMD EPYC).", "HSE06 band edges of a bulk crystal in our DFT code (5 atoms): 10 s on 16 vCPUs (AMD EPYC).", "r²SCAN+rVV10 relaxation of a slab in our DFT code, 7 runs (75 to 175 atoms): 106 to 778 s each on 16 vCPUs (AMD EPYC, Intel Xeon).", "r²SCAN+rVV10 single point of a slab in our DFT code, 3 runs (175 atoms): 205 to 270 s each on 60 vCPUs (AMD EPYC).", "r²SCAN+rVV10 single point of a slab in our DFT code, 4 runs (75 to 100 atoms): 48 to 146 s each on 16 vCPUs (AMD EPYC).", "HSE06 band edges of Bi₂Te₃, at listed points and over the zone, in our DFT code (5 atoms): 14 s on 16 vCPUs (AMD EPYC).", "HSE06 band edges of Bi₂Te₃ over the zone, without and with spin–orbit coupling, each started from r²SCAN, in our DFT code (5 atoms): 174 s on 16 vCPUs (Intel Xeon)."]}